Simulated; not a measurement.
{"formula": "FrCuNpSe3", "space_group": "Cmcm", "property": "a calculation that gave no result", "of": {"calculation": "an absorption spectrum", "settings": {"gap": "HSE06", "wavelength": 589, "thickness": 500}}, "method": {"name": "an absorption spectrum, for the crystal as relaxed in r²SCAN+rVV10", "program": "dft"}, "notes": ["The remaining notes are on the crystal's structure and ground state.", "Nearly all the compounds of Fr from which the hull is built are copies of like elements' compounds, so a missing competing phase is likelier than usual.", "A partly filled 5f shell has several states in r²SCAN, and a calculation can end in one that is up to 0.1 eV per atom above the lowest, with another gap and another ranking of the magnetic orders.", "The ground state's moments on neptunium are the spins alone, without the orbital moments that spin–orbit coupling brings. The real moments on neptunium, and their order, may be quite different, or they may vanish.", "With moments on an open 5f shell, the gap in r²SCAN+rVV10 was typically one to two thirds of HSE06's in our tests, both without spin–orbit coupling, which may narrow them.", "r²SCAN+rVV10 can choose the wrong magnetic order, or give one to a crystal that really has none."], "structure": {"cell": {"a": 4.129, "b": 16.037, "c": 10.698}, "sites": [["Fr", "4c", 0, 0.2588, 0.25], ["Cu", "4c", 0, 0.5344, 0.25], ["Np", "4a", 0, 0, 0], ["Se", "4c", 0, 0.9469, 0.25], ["Se", "8f", 0, 0.3849, 0.5587]], "relaxed_in": "r²SCAN+rVV10", "starting_structure": "a guess, made by putting other elements into another crystal's structure, with its cell estimated from like compounds, by learned potentials and a fit to DFT's volumes"}, "ground_state": {"method": "r²SCAN+rVV10", "program": "dft", "energy_above_hull_meV_per_atom": 0, "magnetic_order": "antiferromagnetic"}, "notes_on_the_results": {"notes": ["The electrons settled in another state when the spectrum was calculated."]}, "run_times": {"this_calculation": ["r²SCAN+rVV10 single point with independent-particle optics, stopped by an error (12 atoms, 108 k-points, 87 empty bands, spin-polarised): 3.5 min on 16 vCPUs (Intel Xeon).", "r²SCAN+rVV10 single point with independent-particle optics (12 atoms, 108 k-points, 1 k-point for the optics, 44 empty bands, spin-polarised): 3.7 min on 16 vCPUs (Intel Xeon).", "Together these used 1.9 vCPU-hours."]}}